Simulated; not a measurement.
{"material": "amorphous Si₆₄Al₃₁Y₅ oxynitride with 17% N", "family": "silicate, aluminate and oxynitride glasses", "design": {"Al": 31, "Mg": 0, "Sr": 0, "La": 0, "Y": 5, "Sc": 0, "Ta": 0, "Ti": 0, "nitrogen": 17}, "nominal_atomic_percent": {"Si": 23.9, "Al": 11.58, "Y": 1.87, "O": 52.0, "N": 10.65}, "method": "One small cell of this glass, which a learned potential quenched from the melt. r²SCAN in the DFT code relaxed the atoms without spin, in a cell whose volume the potential had set, and HSE06 was run on the result. A gap lies between a cell's highest filled and lowest empty levels at Γ, so tail and defect states count. The formation energy is from the elements' crystals and O₂ and N₂ molecules, with no correction. The quench is many orders of magnitude faster than any real melt's, and the glass has no hydrogen or pores, so a deposited film may be denser or lighter. This composition may crystallise, unmix or lose nitrogen when it is really melted.", "check_against_measurements": "None of these values has been checked against measurements.", "atoms_in_the_cell": {"Al": 9, "N": 9, "O": 41, "Si": 19, "Y": 2}, "shows_crystalline_order": false, "formation_energy_ev_per_atom": -2.641, "r2scan_gap_ev": 3.76, "hse06_gap_ev": 4.713, "relaxation": {"converged": true, "steps": 7, "energy_change_ev": -0.121, "largest_force_left_ev_per_angstrom": 0.023}, "structure_from_the_learned_potential": {"cubic_cell_side_angstrom": 10.154, "positions_angstrom": {"Al": [[7.029, 3.932, 5.771], [7.988, 7.719, 2.832], [4.745, 1.073, 4.219], [6.7, 10.069, 1.847], [8.265, 3.289, 3.176], [1.932, 7.316, 0.272], [8.767, 1.901, 7.673], [9.636, 5.886, 6.5], [0.135, 2.657, 4.976]], "N": [[3.046, 8.384, 9.185], [2.899, 1.082, 0.019], [9.359, 5.187, 9.565], [1.816, 6.021, 8.907], [3.445, 0.518, 3.01], [7.686, 7.691, 9.178], [8.626, 10.138, 7.515], [0.4, 6.523, 5.028], [9.144, 1.716, 3.821]], "O": [[6.906, 7.183, 4.029], [1.776, 3.036, 4.744], [4.365, 2.613, 4.88], [6.852, 3.672, 4.101], [5.402, 6.316, 5.796], [0.081, 1.605, 6.526], [7.85, 5.577, 6.074], [2.895, 3.58, 1.275], [3.654, 0.401, 7.676], [2.487, 7.518, 6.544], [4.33, 6.334, 8.077], [1.159, 5.152, 2.592], [3.51, 4.733, 3.52], [8.318, 3.646, 1.494], [1.14, 0.007, 8.317], [4.117, 3.371, 9.123], [9.672, 7.157, 7.701], [8.32, 0.527, 1.485], [6.245, 0.619, 3.395], [5.196, 10.067, 0.833], [8.819, 2.617, 9.192], [6.704, 3.999, 9.577], [5.93, 1.749, 8.192], [3.338, 4.661, 6.142], [6.023, 9.355, 8.181], [0.727, 0.023, 2.589], [2.161, 8.387, 4.065], [2.699, 8.96, 1.477], [0.185, 7.665, 0.184], [9.129, 6.453, 2.675], [0.188, 4.438, 7.182], [7.817, 2.516, 6.365], [5.712, 4.164, 7.165], [3.059, 6.315, 1.285], [7.345, 8.2, 6.343], [5.489, 0.415, 5.837], [1.454, 3.329, 9.239], [8.662, 9.231, 3.572], [0.559, 9.189, 5.874], [6.845, 8.311, 1.635], [9.53, 4.222, 4.2]], "Si": [[5.235, 0.46, 7.443], [9.317, 0.398, 2.761], [9.256, 6.949, 9.319], [2.656, 10.042, 8.876], [2.804, 7.075, 8.082], [6.888, 6.852, 5.543], [8.323, 3.882, 10.067], [5.633, 3.283, 8.629], [0.726, 4.726, 8.724], [2.157, 9.539, 2.959], [1.378, 7.847, 5.386], [7.629, 8.769, 7.895], [0.145, 0.004, 7.071], [3.216, 3.716, 4.778], [0.012, 5.665, 3.595], [4.597, 5.376, 6.795], [3.666, 0.244, 1.323], [2.7, 4.974, 2.126], [2.809, 2.835, 9.987]], "Y": [[7.656, 0.404, 5.155], [5.576, 7.934, 10.008]]}}, "structure_relaxed_by_dft": {"cubic_cell_side_angstrom": 10.154, "positions_angstrom": {"Al": [[7.041, 3.939, 5.764], [8.015, 7.71, 2.832], [4.744, 1.067, 4.224], [6.705, 10.051, 1.862], [8.247, 3.321, 3.176], [1.931, 7.33, 0.304], [8.737, 1.892, 7.689], [9.651, 5.905, 6.509], [0.13, 2.66, 4.96]], "N": [[3.069, 8.385, 9.196], [2.906, 1.071, 0.015], [9.377, 5.184, 9.561], [1.793, 6.037, 8.93], [3.445, 0.521, 3.002], [7.689, 7.665, 9.198], [8.629, 10.129, 7.53], [0.382, 6.541, 5.02], [9.11, 1.726, 3.811]], "O": [[6.935, 7.212, 4.045], [1.779, 3.009, 4.719], [4.361, 2.596, 4.899], [6.849, 3.728, 4.098], [5.42, 6.286, 5.765], [0.067, 1.601, 6.532], [7.867, 5.579, 6.088], [2.863, 3.574, 1.272], [3.67, 0.398, 7.669], [2.446, 7.544, 6.564], [4.309, 6.333, 8.049], [1.168, 5.181, 2.582], [3.521, 4.699, 3.501], [8.287, 3.652, 1.488], [1.163, 10.128, 8.3], [4.126, 3.376, 9.154], [9.677, 7.18, 7.714], [8.299, 0.541, 1.471], [6.24, 0.616, 3.402], [5.184, 10.02, 0.86], [8.827, 2.592, 9.215], [6.72, 4.022, 9.553], [5.932, 1.76, 8.197], [3.328, 4.675, 6.109], [6.044, 9.366, 8.194], [0.718, 0.057, 2.596], [2.149, 8.402, 4.071], [2.643, 8.954, 1.484], [0.179, 7.682, 0.206], [9.116, 6.421, 2.663], [0.218, 4.459, 7.173], [7.809, 2.52, 6.37], [5.696, 4.166, 7.154], [3.081, 6.305, 1.283], [7.357, 8.189, 6.362], [5.51, 0.415, 5.851], [1.472, 3.31, 9.203], [8.654, 9.248, 3.54], [0.524, 9.207, 5.846], [6.847, 8.291, 1.648], [9.531, 4.225, 4.205]], "Si": [[5.253, 0.468, 7.451], [9.303, 0.421, 2.734], [9.29, 6.943, 9.33], [2.675, 10.036, 8.864], [2.783, 7.073, 8.092], [6.911, 6.847, 5.548], [8.343, 3.883, 10.06], [5.633, 3.296, 8.624], [0.738, 4.72, 8.721], [2.141, 9.559, 2.965], [1.356, 7.859, 5.387], [7.64, 8.752, 7.913], [0.144, 0.013, 7.068], [3.213, 3.701, 4.76], [0.013, 5.659, 3.596], [4.589, 5.378, 6.771], [3.648, 0.206, 1.321], [2.703, 4.974, 2.126], [2.803, 2.833, 9.991]], "Y": [[7.679, 0.377, 5.136], [5.601, 7.892, 10.031]]}}, "run_times": ["a learned potential's quench at 7 K/ps in LAMMPS, 4 melts to a run, 4 runs (399 atoms): 4,150 to 4,277 s each on 4 vCPUs (AMD EPYC).", "a learned potential's quench of 6 small cells in LAMMPS (78 atoms): 184 s on 4 vCPUs (AMD EPYC).", "r²SCAN relaxation, 6 runs (78 to 80 atoms): 23 to 63 s each on 16 vCPUs (Intel Xeon).", "r²SCAN single point, 6 runs (78 to 80 atoms): 7 to 18 s each on 16 vCPUs (Intel Xeon).", "HSE06 single point, 6 runs (78 to 80 atoms): 19 to 29 s each on 16 vCPUs (Intel Xeon)."]}